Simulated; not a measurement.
{"series": "Local modes of N_O–Si_Al(0) across hosts", "what_changes": "the host", "about": "These values are gathered from the members' own records, and the series may have further members that aren't given here. A pair of members is compared in the methods that have both. The methods disagree on it if two put it in opposite orders, each by more than any stated margin, and it's otherwise too close to tell if one is within that margin. Signs are counted likewise. A percentage is null where the mean size is within the margin. Agreement between methods doesn't show that they're right.", "quantities": [{"quantity": "the harmonic wavenumber of the highest local vibrational mode of the defect's light atoms and their neighbours, in cm⁻¹", "methods_and_checks": ["Plane-wave PAW DFT in VASP, by finite displacements, in cells of 64 to 224 sites. Each method relaxes the defect itself, on one fixed lattice. A mode counts as local only outside the host's phonon bands, so a defect with none may still vibrate faster than one whose mode lies in a gap between them. Another method's value is for the mode that is highest in r²SCAN, though it may not be that method's own highest. It's r²SCAN's value times their ratio, which may be from a smaller cell or fewer k-points. A small v is a vacancy. For modes of heavier atoms, r²SCAN passed a check against 45 measured lines in semiconductors, with none in an oxide. It found no mode for one. Its harmonic values of the rest were 2.0% off on average and 9% at worst, and its changes between defects in one host were 8% off, with the right sign in 269 of the 270 that were over 3%. HSE06 was about 2% off, and PBEsol and RPBE 3 to 4% too low."], "members": [{"member": "rhombohedral LaAlO₃", "note": "In r²SCAN it lies 12% above the host's phonon bands. The light atom with the largest share is N (75%), which is nearest to Si at 1.79 Å and Al at 1.95 Å.", "r²SCAN": 855.0, "HSE06": 860.0, "PBEsol": 843.0, "RPBE": 854.0}, {"member": "α-Al₂O₃", "note": "In r²SCAN it lies 10% above the host's phonon bands. The light atom with the largest share is N (74%), which is nearest to Si at 1.72 Å and Al at 1.86 Å.", "r²SCAN": 968.0, "HSE06": 967.0, "PBEsol": 953.0, "RPBE": 964.0}, {"member": "θ-Al₂O₃", "note": "In r²SCAN it lies 8% above the host's phonon bands. The light atom with the largest share is N (62%), which is nearest to Si at 1.67 Å and Al at 1.93 Å.", "r²SCAN": 1030.0, "HSE06": 1031.0, "PBEsol": 1015.0, "RPBE": 1024.0}], "agreement": {"margin": 10.0, "all methods": {"on_each_member's_sign": {"agree": 3, "disagree": 0}, "on_each_pair's_order": {"agree": 3, "disagree": 0}}, "HSE06 against r²SCAN": {"on_each_member's_sign": {"agree": 3, "disagree": 0}, "on_each_pair's_order": {"agree": 3, "disagree": 0}, "mean_difference": 1.67, "mean_absolute_difference_as_percent_of_the_mean_size": 0.2, "mean_absolute_difference_in_changes_between_members_as_percent_of_their_mean_size": 3.4}, "PBEsol against r²SCAN": {"on_each_member's_sign": {"agree": 3, "disagree": 0}, "on_each_pair's_order": {"agree": 3, "disagree": 0}, "mean_difference": -14.0, "mean_absolute_difference_as_percent_of_the_mean_size": 1.5, "mean_absolute_difference_in_changes_between_members_as_percent_of_their_mean_size": 1.7}, "RPBE against r²SCAN": {"on_each_member's_sign": {"agree": 3, "disagree": 0}, "on_each_pair's_order": {"agree": 3, "disagree": 0}, "mean_difference": -3.67, "mean_absolute_difference_as_percent_of_the_mean_size": 0.4, "mean_absolute_difference_in_changes_between_members_as_percent_of_their_mean_size": 2.9}}}]}